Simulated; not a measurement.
{"series": "Local modes of Al_La–H_i in hexagonal La₂O₃, by charge", "what_changes": "the charge", "about": "These values are gathered from the members' own records, and the series may have further members that aren't given here. A pair of members is compared in the methods that have both. The methods disagree on it if two put it in opposite orders, each by more than any stated margin, and it's otherwise too close to tell if one is within that margin. Signs are counted likewise. A percentage is null where the mean size is within the margin. Agreement between methods doesn't show that they're right.", "quantities": [{"quantity": "the harmonic wavenumber of the highest local vibrational mode of the defect's light atoms and their neighbours, in cm⁻¹", "methods_and_checks": ["Plane-wave PAW DFT in VASP, by finite displacements, in cells of 64 to 224 sites. Each method relaxes the defect itself, on one fixed lattice. A mode counts as local only outside the host's phonon bands, so a defect with none may still vibrate faster than one whose mode lies in a gap between them. Another method's value is for the mode that is highest in r²SCAN, though it may not be that method's own highest. It's r²SCAN's value times their ratio, which may be from a smaller cell or fewer k-points. A small v is a vacancy. For modes of H, r²SCAN passed a check against 43 measured lines, mostly stretches, in Si, Ge, III–V and II–VI compounds and oxides. Taking the anharmonic fundamental where one is given, it was 3.3% off on average and 12% at worst, and its changes between defects in one host were 15% off, with the right sign in all 61 that were over 3%. Ten of those stretches have only a harmonic value, which was 5% too high on average. With the same anharmonic shifts, HSE06 was about 4% off (mostly too high), PBEsol 6% (mostly too low) and RPBE 3%."], "members": [{"member": "-1", "note": "In r²SCAN it lies 92% above the host's phonon bands. The light atom with the largest share is H (97%), which is nearest to La at 2.50 Å and La at 2.51 Å.", "r²SCAN": 1058.0, "HSE06": 1065.0, "PBEsol": 1004.0, "RPBE": 1029.0}, {"member": "+1", "note": "In r²SCAN it lies 549% above the host's phonon bands. The light atom with the largest share is H (94%), which is nearest to O at 0.97 Å and La at 2.76 Å.", "r²SCAN": 3580.0, "HSE06": 3651.0, "RPBE": 3373.0}], "agreement": {"margin": 10.0, "all methods": {"on_each_member's_sign": {"agree": 2, "disagree": 0}, "on_each_pair's_order": {"agree": 1, "disagree": 0}}, "HSE06 against r²SCAN": {"on_each_member's_sign": {"agree": 2, "disagree": 0}, "on_each_pair's_order": {"agree": 1, "disagree": 0}, "mean_difference": 39.0, "mean_absolute_difference_as_percent_of_the_mean_size": 1.7, "mean_absolute_difference_in_changes_between_members_as_percent_of_their_mean_size": 2.5}, "RPBE against r²SCAN": {"on_each_member's_sign": {"agree": 2, "disagree": 0}, "on_each_pair's_order": {"agree": 1, "disagree": 0}, "mean_difference": -118.0, "mean_absolute_difference_as_percent_of_the_mean_size": 5.1, "mean_absolute_difference_in_changes_between_members_as_percent_of_their_mean_size": 7.1}}}]}